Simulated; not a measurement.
{"formula": "Mg2Se3O8", "space_group": "C2/c", "property": "band gap", "method": {"name": "HSE06, without phonons or spin–orbit coupling, but for the values that name the coupling", "program": "dft"}, "notes": ["HSE06's band edges were sought on its k-mesh, at points where the ground state's bands lie at or near their edges, and where its own levels pointed to a narrower gap. So a place that symmetry doesn't fix is usually taken from those bands, and is only rough.", "Coordinates of k are in the reciprocal axes of the conventional cell."], "caution": "The crystal's structure or ground state is in some doubt; see the notes after the results.", "values": {"band_gap_eV": 5.44, "gap_type": "indirect, but nearly direct", "valence_top_at": "zone-boundary point k = (0.5, 0.5, −0.5)", "conduction_bottom_at": "near k = (0, 0.4, 0)", "least_direct_gap_eV": 5.46, "least_direct_gap_at": "zone-boundary point k = (0.5, 0.5, −0.5)", "band_gap_with_spin_orbit_eV": 5.43}, "structure": {"cell": {"a": 12.593, "b": 5.251, "c": 11.558, "beta": 100.65}, "sites": [["Mg", "8f", 0.2355, 0.1637, 0.3567], ["Se", "4e", 0, 0.8831, 0.25], ["Se", "8f", 0.1463, 0.1405, 0.0682], ["O", "8f", 0.0773, 0.0771, 0.344], ["O", "8f", 0.1129, 0.1378, 0.637], ["O", "8f", 0.2035, 0.3171, 0.1875], ["O", "8f", 0.2421, 0.4929, 0.4664]], "relaxed_in": "r²SCAN", "starting_structure": "a guess, made by putting other elements into another crystal's structure, and relaxing or resizing it with learned potentials"}, "ground_state": {"method": "r²SCAN", "program": "dft", "energy_above_hull_meV_per_atom": 21, "band_gap_eV": 4.45, "magnetic_order": "none"}, "notes_on_the_results": {"notes": ["The gap with spin–orbit coupling is HSE06's, less the 0.01 eV that the coupling takes from the gap in r²SCAN on this structure.", "The remaining notes are on the crystal's structure and ground state.", "Learned potentials relaxed some other structures of this formula and put them higher, and DFT didn't calculate them, so one may still be lower."], "on_the_method": {"known_error": "In our tests on crystals other than halides to which it gave 4 to 6 eV, HSE06 missed 14 measured band gaps by 0.4 eV on average, nearly always too narrow, and 28 edges of absorption by as much, either way."}}, "run_times": {"this_property": ["HSE06 single point with band energies (26 atoms, 16 k-points, bands at 5 k-points): 41 s on 16 vCPUs (AMD EPYC).", "r²SCAN+SOC single point with band energies (26 atoms, 24 k-points, with a search for the band edges over many further k-points): 40 s on 16 vCPUs (AMD EPYC).", "Together these used 22 vCPU-minutes.", "Of these, the runs added for a study of the band edges with spin–orbit coupling (methods run: r²SCAN+SOC) used 11 vCPU-minutes.", "A calculation may also rest on runs that weren't added for it."]}}